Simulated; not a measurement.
{"series": "Local modes of B_Ga–H_i in zinc-blende GaAs, by charge", "what_changes": "the charge", "about": "These values are gathered from the members' own records, and the series may have further members that aren't given here. A pair of members is compared in the methods that have both. The methods disagree on it if two put it in opposite orders, each by more than any stated margin, and it's otherwise too close to tell if one is within that margin. Signs are counted likewise. A percentage is null where the mean size is within the margin. Agreement between methods doesn't show that they're right.", "quantities": [{"quantity": "the harmonic wavenumber of the highest local vibrational mode of the defect's light atoms and their neighbours, in cm⁻¹", "methods_and_checks": ["Plane-wave PAW DFT in VASP, by finite displacements, in cells of 64 to 224 sites. Each method relaxes the defect itself, on one fixed lattice. A mode counts as local only outside the host's phonon bands, so a defect with none may still vibrate faster than one whose mode lies in a gap between them. Another method's value is for the mode that is highest in r²SCAN, though it may not be that method's own highest. It's r²SCAN's value times their ratio, which may be from a smaller cell or fewer k-points. A small v is a vacancy. For modes of H, r²SCAN passed a check against 43 measured lines, mostly stretches, in Si, Ge, III–V and II–VI compounds and oxides. Taking the anharmonic fundamental where one is given, it was 3.3% off on average and 12% at worst, and its changes between defects in one host were 15% off, with the right sign in all 61 that were over 3%. Ten of those stretches have only a harmonic value, which was 5% too high on average. With the same anharmonic shifts, HSE06 was about 4% off (mostly too high), PBEsol 6% (mostly too low) and RPBE 3%."], "members": [{"member": "-1", "note": "In r²SCAN it lies 760% above the host's phonon bands. The light atom with the largest share is H (92%), which is nearest to B at 1.20 Å.", "r²SCAN": 2454.0, "HSE06": 2448.0, "PBEsol": 2330.0, "RPBE": 2398.0}, {"member": "0", "note": "In r²SCAN it lies 613% above the host's phonon bands. The light atom with the largest share is H (93%), which is nearest to B at 1.23 Å.", "r²SCAN": 2033.0, "HSE06": 2114.0, "PBEsol": 1878.0, "RPBE": 2014.0}, {"member": "+1", "note": "In r²SCAN it lies 606% above the host's phonon bands. The light atom with the largest share is H (99%), which is nearest to As at 1.54 Å and Ga at 1.90 Å. Its form may be metastable in r²SCAN.", "r²SCAN": 2014.0, "HSE06": 2055.0, "PBEsol": 1917.0, "RPBE": 1972.0}], "agreement": {"margin": 10.0, "all methods": {"on_each_member's_sign": {"agree": 3, "disagree": 0}, "on_each_pair's_order": {"agree": 2, "disagree": 1}}, "HSE06 against r²SCAN": {"on_each_member's_sign": {"agree": 3, "disagree": 0}, "on_each_pair's_order": {"agree": 3, "disagree": 0}, "mean_difference": 38.7, "mean_absolute_difference_as_percent_of_the_mean_size": 2.0, "mean_absolute_difference_in_changes_between_members_as_percent_of_their_mean_size": 19.8}, "PBEsol against r²SCAN": {"on_each_member's_sign": {"agree": 3, "disagree": 0}, "on_each_pair's_order": {"agree": 2, "disagree": 1}, "mean_difference": -125.0, "mean_absolute_difference_as_percent_of_the_mean_size": 5.8, "mean_absolute_difference_in_changes_between_members_as_percent_of_their_mean_size": 13.2}, "RPBE against r²SCAN": {"on_each_member's_sign": {"agree": 3, "disagree": 0}, "on_each_pair's_order": {"agree": 3, "disagree": 0}, "mean_difference": -39.0, "mean_absolute_difference_as_percent_of_the_mean_size": 1.8, "mean_absolute_difference_in_changes_between_members_as_percent_of_their_mean_size": 8.4}}}]}